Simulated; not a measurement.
{"material": "amorphous La₆₄Si₃₆ oxide", "family": "silicate, aluminate and oxynitride glasses", "design": {"Al": 0, "Mg": 0, "Sr": 0, "La": 64, "Y": 0, "Sc": 0, "Ta": 0, "Ti": 0, "nitrogen": 0}, "nominal_atomic_percent": {"La": 23.88, "Si": 13.43, "O": 62.69}, "method": "One small cell of this glass, which a learned potential quenched from the melt. r²SCAN in the DFT code relaxed the atoms without spin, in a cell whose volume the potential had set, and HSE06 was run on the result. A gap lies between a cell's highest filled and lowest empty levels at Γ, so tail and defect states count. The formation energy is from the elements' crystals and O₂ and N₂ molecules, with no correction. The quench is many orders of magnitude faster than any real melt's, and the glass has no hydrogen or pores, so a deposited film may be denser or lighter. This composition may crystallise or unmix when it is really melted.", "check_against_measurements": "None of these values has been checked against measurements.", "atoms_in_the_cell": {"La": 18, "O": 49, "Si": 11}, "shows_crystalline_order": false, "formation_energy_ev_per_atom": -3.456, "r2scan_gap_ev": 4.389, "hse06_gap_ev": 5.618, "relaxation": {"converged": true, "steps": 7, "energy_change_ev": -0.148, "largest_force_left_ev_per_angstrom": 0.049}, "structure_from_the_learned_potential": {"cubic_cell_side_angstrom": 10.564, "positions_angstrom": {"La": [[4.948, 5.303, 1.44], [9.424, 9.686, 4.628], [1.299, 6.335, 4.477], [10.462, 8.395, 8.555], [8.133, 6.593, 6.39], [3.929, 2.245, 5.707], [9.547, 4.863, 0.102], [7.037, 3.182, 7.435], [3.837, 6.92, 7.995], [4.835, 8.646, 4.237], [7.056, 10.231, 7.514], [4.295, 0.855, 1.452], [8.277, 10.456, 1.018], [3.219, 10.526, 8.505], [0.218, 2.027, 6.694], [2.833, 3.623, 9.442], [7.716, 3.765, 3.601], [1.99, 7.416, 0.719]], "O": [[1.211, 8.793, 4.781], [2.229, 9.807, 1.624], [0.182, 6.728, 10.097], [6.407, 2.179, 5.152], [2.577, 5.332, 2.547], [2.32, 8.349, 8.898], [5.378, 3.49, 9.618], [2.277, 0.746, 5.123], [4.898, 0.644, 3.75], [8.076, 6.344, 8.984], [5.288, 4.664, 3.832], [3.649, 6.528, 5.133], [0.047, 3.979, 8.292], [0.055, 6.432, 6.908], [6.821, 9.996, 5.021], [6.139, 6.849, 5.057], [0.136, 0.97, 1.823], [9.645, 3.307, 2.424], [0.109, 9.934, 10.445], [0.301, 6.868, 2.383], [1.043, 10.172, 7.062], [0.929, 4.235, 5.784], [7.996, 3.147, 9.727], [6.366, 1.279, 0.232], [9.321, 7.107, 4.382], [6.115, 9.509, 1.883], [6.168, 7.856, 8.026], [4.513, 9.467, 10.395], [8.359, 5.982, 2.099], [2.281, 5.272, 7.769], [6.183, 7.367, 0.121], [8.541, 1.376, 7.186], [7.946, 8.999, 9.576], [8.923, 8.723, 2.454], [8.838, 8.854, 6.708], [3.586, 3.211, 1.385], [5.084, 4.732, 6.514], [1.227, 4.045, 0.639], [3.451, 9.214, 6.238], [6.658, 3.658, 1.396], [7.59, 1.098, 3.085], [10.167, 1.516, 4.373], [5.148, 1.041, 7.398], [2.53, 2.152, 7.631], [2.206, 1.138, 10.478], [4.357, 7.667, 1.955], [3.581, 5.9, 10.176], [1.597, 2.832, 3.068], [8.159, 4.36, 5.858]], "Si": [[7.126, 7.591, 9.339], [6.599, 2.876, 10.525], [0.083, 2.172, 2.969], [5.031, 5.613, 5.131], [5.289, 8.533, 0.904], [2.182, 3.881, 1.941], [0.763, 4.997, 7.242], [1.189, 0.169, 0.788], [2.0, 9.839, 5.746], [9.288, 7.142, 2.729], [6.477, 0.837, 4.222]]}}, "structure_relaxed_by_dft": {"cubic_cell_side_angstrom": 10.564, "positions_angstrom": {"La": [[5.007, 5.302, 1.412], [9.428, 9.658, 4.614], [1.227, 6.256, 4.453], [10.46, 8.4, 8.557], [8.103, 6.596, 6.424], [3.903, 2.264, 5.661], [9.565, 4.909, 0.133], [6.956, 3.188, 7.424], [3.818, 6.97, 7.974], [4.777, 8.667, 4.222], [7.034, 10.225, 7.533], [4.359, 0.893, 1.384], [8.324, 10.465, 1.019], [3.19, 0.003, 8.489], [0.164, 2.037, 6.744], [2.776, 3.662, 9.439], [7.693, 3.754, 3.625], [1.991, 7.405, 0.728]], "O": [[1.214, 8.727, 4.787], [2.274, 9.848, 1.63], [0.21, 6.718, 10.061], [6.418, 2.178, 5.114], [2.592, 5.377, 2.529], [2.292, 8.366, 8.97], [5.329, 3.431, 9.65], [2.463, 0.584, 5.096], [4.937, 0.666, 3.682], [8.119, 6.377, 9.017], [5.314, 4.708, 3.81], [3.598, 6.493, 5.053], [0.107, 3.992, 8.344], [0.044, 6.44, 6.94], [6.775, 9.994, 5.039], [6.084, 6.905, 5.086], [0.194, 1.016, 1.848], [9.672, 3.329, 2.496], [0.138, 9.98, 10.464], [0.188, 6.711, 2.328], [1.039, 10.168, 7.034], [0.866, 4.236, 5.81], [7.966, 3.259, 9.709], [6.465, 1.243, 0.109], [9.273, 7.07, 4.376], [6.133, 9.539, 1.843], [6.194, 7.855, 8.055], [4.547, 9.471, 10.357], [8.211, 5.977, 2.1], [2.301, 5.28, 7.729], [6.203, 7.365, 0.131], [8.497, 1.381, 7.271], [7.976, 9.015, 9.607], [8.929, 8.683, 2.43], [8.832, 8.869, 6.669], [3.593, 3.255, 1.387], [5.089, 4.759, 6.481], [1.221, 4.049, 0.666], [3.411, 9.054, 6.337], [6.607, 3.533, 1.432], [7.675, 1.026, 3.126], [10.264, 1.5, 4.413], [5.105, 1.069, 7.341], [2.483, 2.136, 7.594], [2.237, 1.171, 10.474], [4.373, 7.692, 1.935], [3.593, 5.916, 10.164], [1.627, 2.902, 3.11], [8.125, 4.371, 5.883]], "Si": [[7.155, 7.613, 9.363], [6.609, 2.87, 10.507], [0.129, 2.2, 3.013], [5.007, 5.639, 5.103], [5.306, 8.545, 0.884], [2.202, 3.919, 1.947], [0.764, 5.015, 7.265], [1.229, 0.203, 0.807], [2.015, 9.75, 5.764], [9.208, 7.085, 2.724], [6.493, 0.822, 4.211]]}}, "run_times": ["a learned potential's quench at 7 K/ps in LAMMPS, 4 melts to a run, 4 runs (402 atoms): 2,637 to 2,974 s each on 4 vCPUs (AMD EPYC).", "a learned potential's quench of 6 small cells in LAMMPS (83 atoms): 194 s on 4 vCPUs (AMD EPYC).", "r²SCAN relaxation, 6 runs (78 to 83 atoms): 36 to 87 s each on 16 vCPUs (AMD EPYC, Intel Xeon).", "r²SCAN single point, 6 runs (78 to 83 atoms): 8 to 14 s each on 16 vCPUs (AMD EPYC, Intel Xeon).", "HSE06 single point, 6 runs (78 to 83 atoms): 14 to 46 s each on 16 vCPUs (AMD EPYC, Intel Xeon)."]}